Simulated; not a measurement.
{"material": "P-4m2 InGaP₂(112) [zincblende (110)] on Fd-3m La₂Zr₂O₇(110)", "family": "junctions of semiconductors and insulators", "design": {"substrate": "La2Zr2O7", "film": "InGaP2", "fit": 1}, "method": "One abrupt interface between two stoichiometric slabs in vacuum, at 0 K, with the film strained to the substrate. Indices are on the axes of each space group's standard setting. Each crystal was relaxed beforehand in r²SCAN+rVV10 in VASP. The learned potential PET-MAD ranked its faces and endings, and with D3 chose the arrangement, and but for magnetic metals and some other magnets set the film's thinning and inner displacements and each slab's far face, which DFT holds as they are. r²SCAN+rVV10 in our DFT code (PAW, 480 eV, dipole correction) relaxed up to 6 Å on each side of the interface, and the same atoms of each slab alone, for up to three pairs of endings. The values are those of the pair with the highest work of separation less the cost of its two cuts, which is the potential's less what the bare slabs gain in DFT. Band edges are those of the unstrained bulk crystals in HSE06, plus any spin–orbit shift from r²SCAN in VASP, lined up by the atoms' potentials in each slab's middle, and followed to the interface along any field there.", "check_against_measurements": {"summary": "The valence offsets were compared with published measurements on 103 pairs, whatever face was measured, and the conduction offsets on 40, many of them derived from measured gaps. They were 0.91 and 0.93 eV off (root mean square). Half of the valence offsets were within 0.38 eV, but 19 missed by over 1 eV, and the worst by 3.9 eV. Sorted afterwards, those with a face that is said to be made neutral by a partly filled plane, or with a warning of a field, did no better than predicting no change, and those with a gap of over 6 eV were about 1.2 eV off. The work and the dipole are unchecked. About a fifth of the library was added after this comparison: most of its magnets, ordered alloys and semimetals, every crystal of over 24 atoms, and those with Pr, Nd or a noble gas.", "properties": {"valence offset": {"bar": "missed, with a mean error in a change of 0.92 eV, against a bar of 0.35 and 1.76 for predicting no change", "least_change_taken_as_resolved": "0.95 eV"}, "conduction offset": {"bar": "missed, with a mean error in a change of 0.70 eV, against a bar of 0.35 and 1.42 for predicting no change", "least_change_taken_as_resolved": "0.95 eV"}}}, "known_limit": "Our DFT code often warns that a k-mesh, which is shifted off Γ, lacks the crystal's symmetry. For 107 bulk crystals with that warning, the HSE06 gaps were within 0.1 eV of VASP's. Its effect on the slabs is untested.", "warnings": ["InGaP₂ is a small ordered cell, which stands for a crystal whose mixed atoms are usually disordered. Its gap and band edges may differ from a random one's by a few tenths of an eV.", "Nothing tests how far the two crystals would react in time, or whether this interface could be grown. Other faces, endings or oxygen contents can give very different values."], "caution": "Some of these results are doubtful; see the notes after them.", "substrate": {"formula": "La2Zr2O7", "space_group": "Fd-3m", "lattice_lengths_A": [10.784, 10.784, 10.784], "face": "(110)", "cells_in_the_ending": 1, "outer_planes_before_relaxing": "O₂, LaZr at 0.3 Å, O₂ at 0.7 Å, La₂Zr₂O₆ at 2.2 Å (the cut goes through a plane of O₄, and leaves it partly filled, with O₂)", "on_the_relaxed_bare_face": "each element's outermost atom lies at a depth of 0.0 Å for O, 0.2 Å for La and 0.3 Å for Zr", "hse06_gap_eV": 5.55, "r2scan_rvv10_gap_without_spin_orbit_coupling_eV": 4.49, "spin_orbit_coupling_included": true, "bare_ionisation_energy_eV": 6.65, "bare_electron_affinity_eV": 1.1}, "film": {"formula": "InGaP2", "space_group": "P-4m2", "lattice_lengths_A": [3.985, 3.985, 5.709], "face": "(112)", "cells_in_the_ending": 1, "outer_planes_before_relaxing": "InGaP₂, InGaP₂ at 2.1 Å", "on_the_relaxed_bare_face": "each element's outermost atom lies at a depth of 0.0 Å for P, 0.7 Å for In and 0.8 Å for Ga", "note": "The lattice lengths are the unstrained crystal's, and the bare levels the strained film's.", "hse06_gap_eV": 1.78, "r2scan_rvv10_gap_without_spin_orbit_coupling_eV": 1.39, "spin_orbit_coupling_included": true, "bare_ionisation_energy_eV": 5.43, "bare_electron_affinity_eV": 3.65}, "fit": "2 cells of InGaP₂(112) on 1 of La₂Zr₂O₇(110), with [11-1] along [1-10], in 82.2 Å² and 198 atoms; the film is strained by −4.3% and −4.9% in the plane and +3.5% along its normal", "values": {"valence_offset_eV": 2.8, "conduction_offset_eV": -0.96, "work_of_separation_J_per_m2": 0.85, "shortest_distance_across_A": 1.92, "interface_dipole_eV": 1.58, "alignment": "straddling (type I), with the lower conduction edge in InGaP₂ and the higher valence edge in InGaP₂"}, "standard_errors": {}, "definitions": {"valence_offset_eV": "The film's valence edge less the substrate's.", "conduction_offset_eV": "The film's conduction edge less the substrate's.", "work_of_separation_J_per_m2": "The energy to part the interface into two relaxed slabs, with the film still strained.", "shortest_distance_across_A": "The shortest distance between an atom of the substrate and one of the film.", "interface_dipole_eV": "How far joining raises the film's levels against the substrate's, from where a common vacuum level puts them."}, "search": ["the learned potential PET-MAD, with D3's dispersion, relaxed 32 placings, and has a work of separation of 0.83 J/m² for this one", "La₂Zr₂O₇ ends, before relaxing and in one cell of its face, in O₂, LaZr at 0.3 Å, O₂ at 0.7 Å, La₂Zr₂O₆ at 2.2 Å (the cut goes through a plane of O₄, and leaves it partly filled, with O₂)", "InGaP₂ ends, before relaxing and in one cell of its face, in InGaP₂, InGaP₂ at 2.1 Å", "InGaP₂'s indices are on its ordered cell's axes, and its (112) is the (110) face of its parent zincblende"], "other_endings": [], "bonding": "shortest distance across 1.92 Å (Ga–O, the film's atom first); contacts within 1.17 times their covalent radii and 0.7 Å of both atoms' shortest: Ga–O 1.2 per nm² at 1.92 Å, In–O 1.2 per nm² at 2.16 Å, P–Zr 1.2 per nm² at 2.91 Å, P–La 1.2 per nm² at 2.94 Å", "structure": {"cell_A": [[7.625, 0.0, 0.0], [0.0, 10.784, 0.0], [0.0, 0.0, 56.0]], "symbols": "O O La Zr O O La La Zr Zr O O O O O O O O O O La La Zr Zr O O O O La La Zr Zr O O O O O O O O O O La La Zr Zr O O O O La La Zr Zr O O O O O O O O O O La La Zr Zr O O O O La La Zr Zr O O O O O O O O O O La La Zr Zr O O O O La La Zr Zr O O O O O O O O La Zr O O P In Ga P P In Ga P P In Ga P P In Ga P P In Ga P P In Ga P P In Ga P P In Ga P P In Ga P P In Ga P P In Ga P P In Ga P P In Ga P P In Ga P P In Ga P P In Ga P P In Ga P P In Ga P P In Ga P P In Ga P P In Ga P P In Ga P", "substrate_atoms": 110, "positions_from_the_learned_potential_A": [[5.93, 8.13, 6.74], [1.7, 8.14, 6.74], [3.81, 9.62, 6.97], [7.62, 9.26, 7.06], [1.49, 0.01, 7.29], [6.13, 0.01, 7.29], [1.93, 6.74, 8.74], [5.7, 6.74, 8.74], [1.81, 1.2, 8.91], [5.82, 1.2, 8.91], [3.81, 8.34, 8.78], [0.0, 5.55, 8.89], [0.0, 2.13, 8.83], [3.81, 0.68, 8.61], [0.0, 8.57, 8.9], [3.81, 5.23, 8.82], [1.6, 10.75, 10.43], [2.25, 2.71, 10.28], [5.37, 2.71, 10.28], [6.03, 10.75, 10.43], [7.62, 4.05, 10.58], [3.81, 9.31, 10.82], [7.62, 9.36, 10.81], [3.81, 4.12, 10.59], [6.03, 8.11, 11.07], [5.38, 5.39, 11.1], [2.24, 5.39, 11.09], [1.6, 8.11, 11.07], [5.72, 1.35, 12.63], [1.91, 1.35, 12.63], [5.72, 6.74, 12.63], [1.91, 6.74, 12.63], [0.0, 2.7, 12.63], [3.81, 0.0, 12.63], [3.81, 7.63, 12.63], [0.0, 5.85, 12.63], [3.81, 3.16, 12.63], [0.0, 10.32, 12.63], [5.39, 5.39, 14.21], [6.05, 8.09, 14.21], [1.58, 8.09, 14.21], [2.23, 5.39, 14.21], [3.81, 9.44, 14.53], [0.0, 4.04, 14.53], [3.81, 4.04, 14.53], [0.0, 9.44, 14.53], [2.23, 2.7, 14.86], [1.58, 0.0, 14.86], [6.05, 0.0, 14.86], [5.39, 2.7, 14.86], [1.91, 6.74, 16.44], [5.72, 6.74, 16.44], [1.91, 1.35, 16.44], [5.72, 1.35, 16.44], [3.81, 8.09, 16.44], [0.0, 5.39, 16.44], [0.0, 2.23, 16.44], [3.81, 0.46, 16.44], [0.0, 8.55, 16.44], [3.81, 4.93, 16.44], [1.58, 0.0, 18.02], [2.23, 2.7, 18.02], [5.39, 2.7, 18.02], [6.05, 0.0, 18.02], [0.0, 4.04, 18.35], [3.81, 9.44, 18.35], [0.0, 9.44, 18.35], [3.81, 4.04, 18.35], [6.05, 8.09, 18.67], [5.39, 5.39, 18.67], [2.23, 5.39, 18.67], [1.58, 8.09, 18.67], [5.72, 1.35, 20.25], [1.91, 1.35, 20.25], [5.72, 6.74, 20.25], [1.91, 6.74, 20.25], [0.0, 2.7, 20.25], [3.81, 0.0, 20.25], [3.81, 7.63, 20.25], [0.0, 5.85, 20.25], [3.81, 3.16, 20.25], [0.0, 10.32, 20.25], [5.38, 5.42, 21.81], [6.05, 8.11, 21.8], [1.59, 8.1, 21.83], [2.24, 5.42, 21.8], [3.84, 9.27, 22.06], [7.62, 4.11, 22.24], [3.81, 4.13, 22.24], [0.0, 9.35, 22.12], [2.22, 2.75, 22.51], [1.62, 10.76, 22.44], [6.0, 10.77, 22.42], [5.39, 2.74, 22.52], [1.95, 6.69, 24.21], [5.66, 6.64, 24.29], [1.81, 1.29, 23.9], [5.8, 1.27, 23.9], [3.85, 8.24, 24.12], [0.0, 5.56, 23.99], [7.61, 2.18, 24.06], [3.8, 0.9, 24.29], [7.62, 8.58, 24.07], [3.81, 5.18, 24.04], [1.54, 10.78, 25.44], [6.06, 10.7, 25.39], [3.76, 9.77, 25.89], [0.0, 9.45, 25.88], [6.07, 8.17, 26.47], [1.7, 8.26, 26.31], [3.6, 0.59, 49.26], [5.64, 7.15, 48.52], [1.75, 7.04, 48.48], [7.58, 0.35, 49.04], [1.72, 8.74, 46.9], [3.7, 10.22, 46.96], [7.51, 10.15, 46.87], [5.68, 8.76, 46.66], [7.48, 0.66, 44.87], [1.84, 7.51, 44.73], [5.61, 7.42, 44.71], [3.79, 0.61, 44.69], [5.58, 8.75, 42.78], [7.56, 10.21, 42.68], [3.74, 10.14, 42.68], [1.91, 8.74, 42.58], [3.7, 0.66, 40.71], [5.68, 7.51, 40.61], [1.86, 7.45, 40.6], [0.03, 0.65, 40.5], [1.82, 8.75, 38.63], [3.8, 10.21, 38.53], [7.6, 10.14, 38.52], [5.77, 8.74, 38.43], [7.56, 0.66, 36.56], [1.92, 7.51, 36.46], [5.72, 7.45, 36.45], [3.89, 0.65, 36.35], [5.68, 8.75, 34.48], [0.04, 10.21, 34.38], [3.84, 10.14, 34.37], [2.01, 8.74, 34.28], [3.79, 0.59, 32.37], [5.73, 7.54, 32.28], [1.99, 7.44, 32.3], [0.12, 0.64, 32.2], [1.91, 8.65, 30.26], [3.89, 10.13, 30.17], [0.07, 10.04, 30.28], [5.86, 8.64, 30.02], [7.6, 0.43, 28.22], [1.88, 7.18, 28.17], [5.9, 7.14, 28.08], [3.97, 0.88, 28.1], [3.6, 5.98, 49.26], [5.64, 1.76, 48.52], [1.75, 1.65, 48.48], [7.58, 5.74, 49.04], [1.72, 3.34, 46.9], [3.7, 4.83, 46.96], [7.51, 4.76, 46.87], [5.68, 3.36, 46.66], [7.48, 6.05, 44.87], [1.84, 2.12, 44.73], [5.61, 2.03, 44.71], [3.79, 6.0, 44.69], [5.58, 3.36, 42.78], [7.56, 4.82, 42.68], [3.74, 4.75, 42.68], [1.91, 3.35, 42.58], [3.7, 6.06, 40.71], [5.68, 2.12, 40.61], [1.86, 2.06, 40.6], [0.03, 6.04, 40.5], [1.82, 3.36, 38.63], [3.8, 4.82, 38.53], [7.6, 4.75, 38.52], [5.77, 3.35, 38.43], [7.56, 6.06, 36.56], [1.92, 2.12, 36.46], [5.72, 2.06, 36.45], [3.89, 6.04, 36.35], [5.68, 3.36, 34.48], [0.04, 4.82, 34.38], [3.84, 4.75, 34.37], [2.01, 3.35, 34.28], [3.8, 6.01, 32.35], [5.74, 2.08, 32.37], [1.98, 2.02, 32.35], [0.11, 6.11, 32.24], [1.92, 3.48, 30.51], [3.89, 4.93, 30.01], [0.09, 4.87, 30.24], [5.88, 3.46, 30.31], [0.01, 5.58, 28.04], [1.84, 1.93, 28.66], [5.9, 1.82, 28.77], [3.97, 5.92, 27.7]], "relaxed_positions_A": [[5.93, 8.13, 6.74], [1.7, 8.14, 6.74], [3.81, 9.62, 6.97], [7.62, 9.26, 7.06], [1.49, 0.01, 7.29], [6.13, 0.01, 7.29], [1.93, 6.74, 8.74], [5.7, 6.74, 8.74], [1.81, 1.2, 8.91], [5.82, 1.2, 8.91], [3.81, 8.34, 8.78], [0.0, 5.55, 8.89], [0.0, 2.13, 8.83], [3.81, 0.68, 8.61], [0.0, 8.57, 8.9], [3.81, 5.23, 8.82], [1.6, 10.75, 10.43], [2.25, 2.71, 10.28], [5.37, 2.71, 10.28], [6.03, 10.75, 10.43], [7.62, 4.05, 10.58], [3.81, 9.31, 10.82], [7.62, 9.36, 10.81], [3.81, 4.12, 10.59], [6.03, 8.11, 11.07], [5.38, 5.39, 11.1], [2.24, 5.39, 11.09], [1.6, 8.11, 11.07], [5.72, 1.35, 12.63], [1.91, 1.35, 12.63], [5.72, 6.74, 12.63], [1.91, 6.74, 12.63], [0.0, 2.7, 12.63], [3.81, 0.0, 12.63], [3.81, 7.63, 12.63], [0.0, 5.85, 12.63], [3.81, 3.16, 12.63], [0.0, 10.32, 12.63], [5.39, 5.39, 14.21], [6.05, 8.09, 14.21], [1.58, 8.09, 14.21], [2.23, 5.39, 14.21], [3.81, 9.44, 14.53], [0.0, 4.04, 14.53], [3.81, 4.04, 14.53], [0.0, 9.44, 14.53], [2.23, 2.7, 14.86], [1.58, 0.0, 14.86], [6.05, 0.0, 14.86], [5.39, 2.7, 14.86], [1.91, 6.74, 16.44], [5.72, 6.74, 16.44], [1.91, 1.35, 16.44], [5.72, 1.35, 16.44], [3.81, 8.09, 16.44], [0.0, 5.39, 16.44], [0.0, 2.23, 16.44], [3.81, 0.46, 16.44], [0.0, 8.55, 16.44], [3.81, 4.93, 16.44], [1.58, 0.0, 18.02], [2.23, 2.7, 18.02], [5.39, 2.7, 18.02], [6.05, 0.0, 18.02], [0.0, 4.04, 18.35], [3.81, 9.44, 18.35], [0.0, 9.44, 18.35], [3.81, 4.04, 18.35], [6.05, 8.09, 18.67], [5.39, 5.39, 18.67], [2.23, 5.39, 18.67], [1.58, 8.09, 18.67], [5.72, 1.35, 20.25], [1.91, 1.35, 20.25], [5.72, 6.74, 20.25], [1.91, 6.74, 20.25], [0.0, 2.7, 20.25], [3.81, 0.0, 20.25], [3.81, 7.63, 20.25], [0.0, 5.85, 20.25], [3.81, 3.16, 20.25], [0.0, 10.32, 20.25], [5.39, 5.41, 21.82], [6.04, 8.1, 21.82], [1.59, 8.1, 21.84], [2.24, 5.41, 21.81], [3.83, 9.31, 22.08], [7.62, 4.08, 22.25], [3.81, 4.12, 22.25], [-0.0, 9.35, 22.12], [2.22, 2.74, 22.52], [1.61, 10.76, 22.44], [6.01, 10.76, 22.43], [5.39, 2.73, 22.52], [1.95, 6.69, 24.16], [5.68, 6.65, 24.22], [1.82, 1.27, 23.91], [5.8, 1.26, 23.92], [3.85, 8.23, 24.11], [0.0, 5.55, 23.99], [7.62, 2.17, 24.05], [3.81, 0.78, 24.22], [7.62, 8.57, 24.07], [3.81, 5.17, 24.04], [1.54, 10.77, 25.46], [6.08, 10.69, 25.4], [3.79, 9.72, 25.91], [0.01, 9.43, 25.89], [6.03, 8.16, 26.46], [1.71, 8.24, 26.31], [3.6, 0.59, 49.29], [5.63, 7.15, 48.55], [1.74, 7.04, 48.51], [7.58, 0.35, 49.07], [1.72, 8.74, 46.93], [3.7, 10.22, 46.99], [7.51, 10.15, 46.9], [5.67, 8.76, 46.69], [7.48, 0.66, 44.9], [1.84, 7.51, 44.76], [5.61, 7.42, 44.74], [3.79, 0.61, 44.71], [5.58, 8.75, 42.81], [7.56, 10.21, 42.71], [3.74, 10.15, 42.7], [1.91, 8.74, 42.6], [3.7, 0.66, 40.73], [5.68, 7.51, 40.64], [1.86, 7.45, 40.63], [0.03, 0.65, 40.53], [1.82, 8.75, 38.66], [3.8, 10.21, 38.56], [7.6, 10.15, 38.55], [5.77, 8.74, 38.45], [7.56, 0.66, 36.58], [1.92, 7.51, 36.49], [5.72, 7.45, 36.48], [3.89, 0.65, 36.38], [5.68, 8.75, 34.51], [0.04, 10.21, 34.41], [3.84, 10.15, 34.4], [2.01, 8.74, 34.3], [3.78, 0.57, 32.38], [5.72, 7.56, 32.29], [1.99, 7.46, 32.31], [0.12, 0.62, 32.21], [1.91, 8.65, 30.24], [3.88, 10.16, 30.15], [0.06, 10.04, 30.28], [5.85, 8.65, 30.01], [7.59, 0.42, 28.2], [1.89, 7.13, 28.16], [5.89, 7.13, 28.08], [3.96, 0.92, 28.07], [3.6, 5.98, 49.29], [5.63, 1.76, 48.55], [1.74, 1.65, 48.51], [7.58, 5.74, 49.07], [1.72, 3.35, 46.93], [3.7, 4.83, 46.99], [7.51, 4.76, 46.9], [5.67, 3.37, 46.69], [7.48, 6.05, 44.9], [1.84, 2.12, 44.76], [5.61, 2.03, 44.74], [3.79, 6.0, 44.71], [5.58, 3.36, 42.81], [7.56, 4.82, 42.71], [3.74, 4.75, 42.7], [1.91, 3.35, 42.6], [3.7, 6.06, 40.73], [5.68, 2.12, 40.64], [1.86, 2.06, 40.63], [0.03, 6.04, 40.53], [1.82, 3.36, 38.66], [3.8, 4.82, 38.56], [7.6, 4.75, 38.55], [5.77, 3.35, 38.45], [7.56, 6.06, 36.58], [1.92, 2.12, 36.49], [5.72, 2.06, 36.48], [3.89, 6.04, 36.38], [5.68, 3.36, 34.51], [0.04, 4.82, 34.41], [3.84, 4.75, 34.4], [2.01, 3.35, 34.3], [3.8, 6.02, 32.38], [5.74, 2.06, 32.4], [1.97, 2.02, 32.38], [0.11, 6.13, 32.26], [1.91, 3.48, 30.54], [3.89, 4.92, 30.05], [0.08, 4.87, 30.27], [5.88, 3.46, 30.35], [-0.01, 5.56, 28.05], [1.82, 1.94, 28.66], [5.9, 1.83, 28.78], [3.98, 5.86, 27.73]], "largest_force_eV_per_A": 0.065}, "notes_on_the_results": {"warnings": ["La₂Zr₂O₇'s bare levels, and so the dipole, are those of its partly filled plane, and may be far from a real surface's. So may the line-up, where the crystals hardly bond."]}, "run_times": ["structure search with the learned potential PET-MAD and D3 (198 atoms): 467 s on 16 vCPUs (Intel Xeon).", "r²SCAN+rVV10 potentials and edges of a bulk crystal in our DFT code, 2 runs (4 to 22 atoms): 5 to 9 s each on 16 vCPUs (AMD EPYC).", "HSE06 band edges of a bulk crystal in our DFT code (22 atoms): 13 s on 60 vCPUs (AMD EPYC).", "HSE06 band edges of a bulk crystal in our DFT code (4 atoms): 8 s on 16 vCPUs (AMD EPYC).", "r²SCAN+rVV10 relaxation of a slab in our DFT code, 3 runs (88 to 198 atoms): 74 to 425 s each on 16 vCPUs (AMD EPYC).", "r²SCAN+rVV10 single point of a slab in our DFT code, 3 runs (88 to 198 atoms): 36 to 359 s each on 16 vCPUs (AMD EPYC, Intel Xeon)."]}